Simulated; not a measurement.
{"series": "Paramagnetic pairs with Ge on a site of Si in silicon, at the charge +1", "what_changes": "its partner (a small v is a vacancy)", "about": "These values are gathered from the members' own records, and the series may have further members that aren't given here. A pair of members is compared in the methods that have both. The methods disagree on it if two put it in opposite orders, each by more than any stated margin, and it's otherwise too close to tell if one is within that margin. Signs are counted likewise. A percentage is null where the mean size is within the margin. Agreement between methods doesn't show that they're right.", "quantities": [{"quantity": "the principal hyperfine coupling of ²⁹Si, for the shell and along the axis where it's largest in HSE06, in MHz", "methods_and_checks": ["These are calculated by DFT in VASP, in HSE06, a dielectric-dependent PBE0, r²SCAN and PBEsol, all at HSE06's static structure, with no spin–orbit coupling. Even in the hybrids, a small isotropic part can be off by tens of per cent or more for that reason, as each record's tests on radicals show. Each cell has one k-point. For the same spin density a coupling goes as 1/S. Against measured couplings, HSE06's median error in size was 7% for nuclei other than transition-metal guests' own, which passed our check, and 39% for those, which missed it: d³ and d⁵ ions were too small, and the d⁷ and d⁸ ions of Co, Ni and Cu too large."], "members": [{"member": "Au_Si, S = 1", "note": "another state is close", "HSE06": -70.4, "DD-PBE0": -61.3, "r²SCAN": -70.7, "PBEsol": -54.1}, {"member": "C_i, S = 1/2", "note": "its one k-point may be rough. In PBEsol this coupling differs between the one k-point and a mesh by 38% of the larger.", "HSE06": -45.0, "DD-PBE0": -43.5, "r²SCAN": -49.5, "PBEsol": -26.5}, {"member": "Co_i, S = 1", "note": "In PBEsol this coupling differs between the one k-point and a mesh by 12% of the larger.", "HSE06": -9.21, "DD-PBE0": -10.7, "r²SCAN": -9.91, "PBEsol": -10.7}, {"member": "Cr_i, S = 5/2", "HSE06": 9.61, "DD-PBE0": 8.7, "r²SCAN": 8.33, "PBEsol": 6.56}, {"member": "Fe_i, S = 3/2", "note": "In PBEsol this coupling differs between the one k-point and a mesh by 30% of the larger.", "HSE06": -8.25, "DD-PBE0": -8.63, "r²SCAN": -9.45, "PBEsol": -5.44}, {"member": "S_Si, S = 1/2", "HSE06": -31.5, "DD-PBE0": -29.0, "r²SCAN": -30.5, "PBEsol": -26.8}, {"member": "Se_Si, S = 1/2", "note": "its spin is spread widely. In PBEsol this coupling differs between the one k-point and a mesh by 15% of the larger.", "HSE06": -39.9, "DD-PBE0": -37.3, "r²SCAN": -50.5, "PBEsol": -32.6}, {"member": "Si_i, S = 1/2", "note": "never the lowest charge. In PBEsol this coupling differs between the one k-point and a mesh by 17% of the larger.", "HSE06": -135.0, "DD-PBE0": -111.0, "r²SCAN": -136.0, "PBEsol": -89.9}, {"member": "Te_Si, S = 1/2", "note": "its one k-point may be rough; its spin is spread widely. In PBEsol this coupling differs between the one k-point and a mesh by 20% of the larger.", "HSE06": -26.4, "DD-PBE0": -24.3, "r²SCAN": -34.6, "PBEsol": -21.3}, {"member": "Zn_Si, S = 3/2", "note": "another state is close; its one k-point may be rough; its spin is spread widely. In PBEsol this coupling differs between the one k-point and a mesh by 18% of the larger.", "HSE06": -37.6, "DD-PBE0": -30.4, "r²SCAN": -35.4, "PBEsol": -26.6}, {"member": "v_Si, S = 1/2", "note": "its one k-point may be rough. In PBEsol this coupling differs between the one k-point and a mesh by 34% of the larger.", "HSE06": -453.0, "DD-PBE0": -411.0, "r²SCAN": -483.0, "PBEsol": -355.0}], "agreement": {"margin": 1.0, "all methods": {"on_each_member's_sign": {"agree": 11, "disagree": 0}, "on_each_pair's_order": {"agree": 48, "disagree": 2, "too_close_to_tell": 5}}, "DD-PBE0 against HSE06": {"on_each_member's_sign": {"agree": 11, "disagree": 0}, "on_each_pair's_order": {"agree": 54, "disagree": 0, "too_close_to_tell": 1}, "mean_difference": 8.02, "mean_absolute_difference_as_percent_of_the_mean_size": 10.8, "mean_absolute_difference_in_changes_between_members_as_percent_of_their_mean_size": 11.7}, "r²SCAN against HSE06": {"on_each_member's_sign": {"agree": 11, "disagree": 0}, "on_each_pair's_order": {"agree": 51, "disagree": 1, "too_close_to_tell": 3}, "mean_difference": -4.96, "mean_absolute_difference_as_percent_of_the_mean_size": 7.0, "mean_absolute_difference_in_changes_between_members_as_percent_of_their_mean_size": 7.8}, "PBEsol against HSE06": {"on_each_member's_sign": {"agree": 11, "disagree": 0}, "on_each_pair's_order": {"agree": 50, "disagree": 1, "too_close_to_tell": 4}, "mean_difference": 18.6, "mean_absolute_difference_as_percent_of_the_mean_size": 24.6, "mean_absolute_difference_in_changes_between_members_as_percent_of_their_mean_size": 25.2}}}]}